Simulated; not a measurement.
{"formula": "Nb12RhPt3", "space_group": "Pmmm", "property": "orbital make-up of the electronic states", "method": {"name": "r²SCAN, with Löwdin's projections of the states", "program": "our DFT code", "known_error": "In our tests on 61 crystals, our DFT code and VASP agreed within 0.05 eV on a centre and 1 point on a share nine times in ten, but another choice of orbitals often changes a share by 10 to 60% of itself, and typically moves a centre by 0.1 eV, or by 0.3 for an early metal's d and 0.7 for a metal's p."}, "notes": ["Our DFT code projects the states on free atoms' orbitals, made orthogonal by Löwdin's method, and our own script averages over energy, so counts and shares are approximate.", "A shell's centre is the mean energy of the middle 80% of its filled states, over all its element's atoms, and its marks are the means around their 10% and 90% points. Its count includes its share of the bonds, so a formally empty shell has one too.", "Energies are from the Fermi level, and states are counted down to −12 eV, or −17 for Nb 4d. A shell may have gaps between its marks, so its centre is a mean and needn't be a level. Weight in a distant band can pull a mark far out, and the centre too.", "Densities of states are of both spins, and are converged to about 5%, except beside narrow peaks and in dips. Those at the Fermi level are averaged over about 0.1 eV, so beside a steep edge they take in its tail.", "The rest of the states lies in shells that aren't named, such as most elements' outer s, or in no orbital, as between the atoms. Most metals' empty p shells aren't projected on, so their neighbours' counts and shares take in part of that weight.", "These states are calculated without spin–orbit coupling, which would split Pt 5d."], "values": {"filled_shells": {"Nb 4d": {"electrons_per_atom": 4.2, "centre_eV": -2.38, "lower_mark_eV": -5.0, "upper_mark_eV": -0.6}, "Rh 4d": {"electrons_per_atom": 8.1, "centre_eV": -3.32, "lower_mark_eV": -4.3, "upper_mark_eV": -1.4}, "Pt 5d": {"electrons_per_atom": 8.7, "centre_eV": -4.47, "lower_mark_eV": -5.2, "upper_mark_eV": -2.3}}, "states_at_the_fermi_level_per_eV_per_atom": 1.1, "mean_states_per_eV_per_atom_in_ranges_from_the_fermi_level": {"−1.5 to 0 eV": 0.83, "−0.3 to 0 eV": 0.68, "0 to 0.3 eV": 1.48, "0 to 1.5 eV": 0.9}, "shares_at_the_fermi_level_percent": {"Nb 4d": 80, "Pt 5d": 10, "Rh 4d": 4, "the rest": 6}, "states_at_the_fermi_level_per_eV_per_atom_of_its_element": {"Nb 4d": 1.17, "Rh 4d": 0.63, "Pt 5d": 0.61}}, "structure": {"cell": {"a": 5.166, "b": 5.164, "c": 10.332}, "sites": [["Nb", "2m", 0, 0.2515, 0], ["Nb", "2n", 0, 0.2498, 0.5], ["Nb", "2s", 0.5, 0, 0.1242], ["Nb", "2s", 0.5, 0, 0.3748], ["Nb", "4x", 0.2508, 0.5, 0.2485], ["Rh", "1f", 0.5, 0.5, 0], ["Pt", "1h", 0.5, 0.5, 0.5], ["Pt", "2q", 0, 0, 0.2504]], "relaxed_in": "r²SCAN", "starting_structure": "a guess, made by putting other elements into another crystal's structure, and relaxing or resizing it with learned potentials"}, "ground_state": {"method": "r²SCAN", "program": "our DFT code", "energy_above_hull_meV_per_atom": 0, "magnetic_order": "none"}, "notes_on_the_results": {"notes": ["Within 1.5 eV of the Fermi level the density of states, per eV and atom and averaged over about 0.1 eV, is highest (1.58) at +0.15 eV. It stays above half of that from −0.08 to +0.88 eV. Within 1.5 eV of the Fermi level it is lowest (0.40) at +1.30 eV."]}, "run_times": {"this_property": ["Our DFT code, r²SCAN single point with density of states (16 atoms, 196 k-points, 1,183-point k-mesh for the density of states): 44 s on 16 vCPUs (AMD EPYC)."]}}